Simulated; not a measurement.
{"subject": "Diffusion of Al in place of Si, with one Si vacancy, along the (112)[1-10] symmetric tilt boundary of WSi2 (C11b)", "series": ["Vacancies, alone or with a guest, diffusing along the (112)[1-10] symmetric tilt boundary of WSi2 (C11b), in which the moving element changes", "Diffusion of Al in place of Si, with one Si vacancy, along grain boundaries of WSi2 (C11b), in which the boundary changes"], "method": "Plane-wave PAW r²SCAN, at a cutoff of 330 eV, with no spin–orbit coupling, zero-point energy, tunnelling or entropy. The periodic cell has 168 sites and one defect, 9.1 Å from its images. Its size is fixed, as are the atoms at its second boundary, 14.1 Å away. The perfect crystal's cell has 81 sites, and meshes that are about as dense. A learned potential proposed the defect's forms and the hops between them, some of several atoms at once, within about 4.5 Å of the boundary. An optimiser of ours then relaxed on r²SCAN's forces the forms that might be lowest, and the forms and saddles of the lowest routes, aiming at 0.03 eV/Å, on 5 k-points and with a Gaussian smearing of 0.25 eV. Those runs had no spin. It passed by those of the host's hops that the potential, corrected by the case's DFT results, put about 0.3 eV or more under their route's top. Hops in which atoms pass from site to site in a ring round the cell, or that take an antisite about half its width from the rest of the defect, were left out. Each relaxed hop was traced from end to end, in steps that move no atom by more than about 1 Å, so a short one may have no points but its ends and its top. No frequencies were calculated. Each energy is a single point on 24 k-points, with a search for lower electronic states, extrapolated from a smearing of 0.15 eV. There the program solves a few k-points and interpolates to the rest, and the search's trials take a coarser mesh. The other methods are such single points on r²SCAN's deciding structures, on 24 k-points, scaled to their own volume of WSi2: PBEsol (330 eV, lengths × 0.9988) and RPBE (330 eV, lengths × 1.011). Lengths, charges and moments are r²SCAN's. A route is a chain of hops that carries Al on without end, at least partly along the named direction, and its migration barrier is its highest point over that defect's lowest form. A guest and its vacancy or extra atom travel together, within about half the cell's width, so routes on which they part are left out. Of the host's atoms only Si was sent from site to site, so forms and routes with antisites weren't sought, though any that turned up count. They could raise or lower the barrier. Each migration barrier counts from the lowest state in its own cell, so where the boundary binds the mover it can have a higher one than the crystal and still carry more.", "known_errors": "In random cases without a gap, a second search, twice as hard and on another potential, changed the easiest direction's value by 0.03 eV on average (2% of the mean value), and by over 0.1 eV in 4 of 32, and the other direction's by 0.02 eV on average (1% of the mean value), and by over 0.1 eV in 3 of 32. In tests, mostly of metals' grain boundaries, a new search in a cell of about twice the area changed the easiest direction's value by 0.15 eV on average (8% of the mean value), and by over 0.1 eV in 7 of 12, and the other direction's by 0.13 eV on average (6% of the mean value), and by over 0.1 eV in 3 of 11. One ordered boundary or interface at 0 K isn't a real one, which is more disordered and has many routes. In MoSi2 and WSi2 a defect's energy can converge slowly with the cell's size. So a weak binding's sign may differ at a lower coverage. For Si sites at this twin the two cells' errors mostly cancel, so the perfect crystal's usual cell is kept. ", "lab_check": "Too few measurements could be compared to pass or fail our migration barriers in conducting compounds. The mean error of r²SCAN was 1.56 eV for 3 loosely measured activation energies of guests in films of TiN (205% of their size, with all of ours too high). Such measurements disagree widely, and a film may have open gaps between its grains.", "clean_boundary": {"method": "r²SCAN", "crystal": "C11b", "disorientation_deg": 60.27, "energy_J_m2": 1.663, "excess_volume_A": 0.39, "work_of_separation_J_m2": 3.43, "roomiest_hole_radius_A": 2.3, "roomiest_hole_radius_in_the_bulk_A": 1.74, "repeat_in_coincidence_cells": 1, "found_by": "A search of 8,055 trials on interatomic potentials, ranked by the learned PET-MAD, varied the grains' slide, the boundary's number of atoms and its repeat, at the crystal's composition. r²SCAN relaxed the lowest candidates, and this is the lowest of those that ended soundly, or the simplest that ties with it. Another form lies within 3% of its energy."}, "in_the_perfect_crystal": [{"defect": "Al in place of Si, with one Si vacancy", "searched": {"PET-MAD": {"starts": 42, "forms": 11, "paths": 21}, "r²SCAN": {"forms": 10, "paths": 2, "further_tops_looked_at": 1}}, "forms": [{"form": "A", "Al": {"neighbours_A": {"Si": [2.56, 2.56, 2.64, 2.72, 2.94, 2.94], "W": [2.6, 2.62, 2.7, 2.7, 2.85]}, "next_atom_beyond_those_A": 3.33, "Voronoi_volume_A3": 15.1, "from_the_nearest_Si_site_A": 0.21, "Bader_charge_e": 2.0}, "emptiest_Si_site_before_it_was_emptied": {"neighbours_A": {"Si": [2.58, 2.63, 2.63, 2.63, 2.63, 3.21, 3.21, 3.21, 3.21], "W": [2.61, 2.61, 2.61, 2.61, 2.61]}, "next_atom_beyond_those_A": 4.12, "Voronoi_volume_A3": 13.4}, "nearest_atom_to_that_site_now_A": 2.42, "Al_to_that_A": 2.42, "over_the_lowest_form_eV": {"r²SCAN": 0.0}}, {"form": "B", "Al": {"neighbours_A": {"Si": [2.58, 2.6, 2.6, 2.62, 2.66, 3.16, 3.16, 3.21, 3.21], "W": [2.6, 2.65, 2.67, 2.67, 2.69]}, "next_atom_beyond_those_A": 4.13, "Voronoi_volume_A3": 13.7, "from_the_nearest_Si_site_A": 0.04, "Bader_charge_e": 2.07}, "emptiest_Si_site_before_it_was_emptied": {"neighbours_A": {"Si": [2.58, 2.63, 2.63, 2.63, 2.63, 3.21, 3.21, 3.21, 3.21], "W": [2.61, 2.61, 2.61, 2.61, 2.61]}, "next_atom_beyond_those_A": 4.12, "Voronoi_volume_A3": 13.4}, "nearest_atom_to_that_site_now_A": 2.43, "Al_to_that_A": 4.47, "over_the_lowest_form_eV": {"r²SCAN": 0.02}}, {"form": "C", "Al": {"neighbours_A": {"Si": [2.59, 2.61, 2.61, 2.62, 2.69, 3.18, 3.18, 3.21, 3.21], "W": [2.61, 2.63, 2.67, 2.67, 2.68]}, "next_atom_beyond_those_A": 4.12, "Voronoi_volume_A3": 13.7, "from_the_nearest_Si_site_A": 0.04, "Bader_charge_e": 2.06}, "emptiest_Si_site_before_it_was_emptied": {"neighbours_A": {"Si": [2.58, 2.63, 2.63, 2.63, 2.63, 3.21, 3.21, 3.21, 3.21], "W": [2.61, 2.61, 2.61, 2.61, 2.61]}, "next_atom_beyond_those_A": 4.12, "Voronoi_volume_A3": 13.4}, "nearest_atom_to_that_site_now_A": 2.45, "Al_to_that_A": 4.53, "over_the_lowest_form_eV": {"r²SCAN": 0.04}}, {"form": "D", "Al": {"neighbours_A": {"Si": [2.57, 2.57, 2.57, 2.63, 2.63, 3.18, 3.19, 3.29], "W": [2.64, 2.65, 2.65, 2.68, 2.68]}, "next_atom_beyond_those_A": 4.01, "Voronoi_volume_A3": 13.7, "from_the_nearest_Si_site_A": 0.04, "Bader_charge_e": 2.06}, "emptiest_Si_site_before_it_was_emptied": {"neighbours_A": {"Si": [2.58, 2.63, 2.63, 2.63, 2.63, 3.21, 3.21, 3.21, 3.21], "W": [2.61, 2.61, 2.61, 2.61, 2.61]}, "next_atom_beyond_those_A": 4.12, "Voronoi_volume_A3": 13.4}, "nearest_atom_to_that_site_now_A": 2.44, "Al_to_that_A": 3.17, "over_the_lowest_form_eV": {"r²SCAN": 0.15}}], "main_hops": [{"hop": 1, "between_forms": ["A", "A"], "atoms_that_move_A": [["Al", 2.21]], "Al_at_the_top": {"neighbours_A": {"W": [2.43, 2.43], "Si": [2.58, 2.58, 2.58, 2.58]}, "next_atom_beyond_those_A": 3.23, "Voronoi_volume_A3": 16.6, "Bader_charge_e": 2.0}, "top_over_its_two_ends_eV": {"r²SCAN": [0.59, 0.59]}, "top_over_the_lowest_form_eV": {"r²SCAN": 0.59}}, {"hop": 2, "between_forms": ["A", "D"], "atoms_that_move_A": [["Si", 2.29]], "Si_at_the_top": {"neighbours_A": {"W": [2.36, 2.38], "Al": [2.52], "Si": [2.54, 2.65, 2.68]}, "next_atom_beyond_those_A": 3.13, "Voronoi_volume_A3": 16.5, "Bader_charge_e": -0.11}, "top_over_its_two_ends_eV": {"r²SCAN": [0.67, 0.51]}, "top_over_the_lowest_form_eV": {"r²SCAN": 0.67}}], "lowest_route_in_any_direction": {"hops_in_a_repeat": 10, "repeat_A": 4.54, "highest_hop": 2, "migration_barrier_eV": {"r²SCAN": 0.67, "PBEsol": 0.67, "RPBE": 0.61}}}], "at_the_boundary": [{"defect": "Al in place of Si, with one Si vacancy", "searched": {"PET-MAD": {"starts": 96, "forms": 73, "paths": 145}, "r²SCAN": {"forms": 16, "paths": 6, "further_tops_looked_at": 6}}, "forms": [{"form": "A", "Al": {"height_A": 0.01, "neighbours_A": {"W": [2.7, 2.7], "Si": [2.78, 2.78, 2.78, 2.79]}, "next_atom_beyond_those_A": 3.11, "Voronoi_volume_A3": 18.9, "from_the_nearest_Si_site_A": 1.11}, "emptiest_Si_site_before_it_was_emptied": {"height_A": 1.12, "neighbours_A": {"Si": [2.24, 2.44, 2.61, 2.61, 3.0, 3.0], "W": [2.46, 2.56, 2.73, 2.73]}, "next_atom_beyond_those_A": 3.58, "Voronoi_volume_A3": 14.0}, "nearest_atom_to_that_site_now_A": 1.13, "Al_to_that_A": 1.13, "over_the_lowest_form_eV": {"r²SCAN": 0.0}}, {"form": "B", "Al": {"height_A": 2.7, "neighbours_A": {"Si": [2.62, 2.64, 2.64, 2.67, 2.69, 2.91, 2.94, 3.23, 3.24], "W": [2.65, 2.65, 2.66, 2.7, 2.77]}, "next_atom_beyond_those_A": 4.04, "Voronoi_volume_A3": 13.9, "from_the_nearest_Si_site_A": 0.06, "Bader_charge_e": 2.01}, "emptiest_Si_site_before_it_was_emptied": {"height_A": 1.12, "neighbours_A": {"Si": [2.24, 2.44, 2.61, 2.61, 3.0, 3.0], "W": [2.46, 2.56, 2.73, 2.73]}, "next_atom_beyond_those_A": 3.58, "Voronoi_volume_A3": 14.0}, "nearest_atom_to_that_site_now_A": 1.61, "Al_to_that_A": 4.44, "over_the_lowest_form_eV": {"r²SCAN": 0.3}}, {"form": "C", "Al": {"height_A": 2.75, "neighbours_A": {"Si": [2.6, 2.62, 2.65, 2.7, 2.7, 3.0, 3.06, 3.31], "W": [2.65, 2.66, 2.72, 2.76, 2.83]}, "next_atom_beyond_those_A": 4.05, "Voronoi_volume_A3": 14.7, "from_the_nearest_Si_site_A": 0.11}, "emptiest_Si_site_before_it_was_emptied": {"height_A": 3.56, "neighbours_A": {"Si": [2.44, 2.56, 2.56, 2.65, 2.65], "W": [2.55, 2.6, 2.6, 2.62, 2.63]}, "next_atom_beyond_those_A": 3.15, "Voronoi_volume_A3": 13.0}, "nearest_atom_to_that_site_now_A": 2.08, "Al_to_that_A": 2.55, "over_the_lowest_form_eV": {"r²SCAN": 0.9}}, {"form": "D", "Al": {"height_A": 3.56, "neighbours_A": {"Si": [2.43, 2.52, 2.57, 2.69, 2.7], "W": [2.59, 2.63, 2.63, 2.63, 2.69]}, "next_atom_beyond_those_A": 3.1, "Voronoi_volume_A3": 13.3, "from_the_nearest_Si_site_A": 0.06}, "emptiest_Si_site_before_it_was_emptied": {"height_A": 3.56, "neighbours_A": {"Si": [2.44, 2.56, 2.56, 2.65, 2.65], "W": [2.55, 2.6, 2.6, 2.62, 2.63]}, "next_atom_beyond_those_A": 3.15, "Voronoi_volume_A3": 13.0}, "nearest_atom_to_that_site_now_A": 2.09, "Al_to_that_A": 4.54, "over_the_lowest_form_eV": {"r²SCAN": 1.17}}, {"form": "E", "Al": {"height_A": 3.56, "neighbours_A": {"Si": [2.4, 2.5, 2.59, 2.72, 2.9], "W": [2.6, 2.63, 2.66, 2.71, 2.77]}, "next_atom_beyond_those_A": 3.18, "Voronoi_volume_A3": 14.7, "from_the_nearest_Si_site_A": 0.15, "Bader_charge_e": 2.04}, "emptiest_Si_site_before_it_was_emptied": {"height_A": 2.76, "neighbours_A": {"W": [2.6, 2.6, 2.61, 2.63, 2.76], "Si": [2.6, 2.65, 2.65, 2.66, 2.74, 3.0, 3.0, 3.23, 3.23]}, "next_atom_beyond_those_A": 4.11, "Voronoi_volume_A3": 13.7}, "nearest_atom_to_that_site_now_A": 2.47, "Al_to_that_A": 2.51, "over_the_lowest_form_eV": {"r²SCAN": 1.57}}, {"form": "F", "Al": {"height_A": 1.41, "neighbours_A": {"Si": [2.66, 2.66, 2.71, 2.75], "W": [2.66, 2.66, 2.66, 2.79, 2.81]}, "next_atom_beyond_those_A": 3.38, "Voronoi_volume_A3": 16.9, "from_the_nearest_Si_site_A": 0.1, "Bader_charge_e": 1.63}, "emptiest_Si_site_before_it_was_emptied": {"height_A": 2.76, "neighbours_A": {"W": [2.6, 2.6, 2.61, 2.63, 2.76], "Si": [2.6, 2.65, 2.65, 2.66, 2.74, 3.0, 3.0, 3.23, 3.23]}, "next_atom_beyond_those_A": 4.11, "Voronoi_volume_A3": 13.7}, "nearest_atom_to_that_site_now_A": 2.5, "Al_to_that_A": 2.5, "over_the_lowest_form_eV": {"r²SCAN": 1.64}}], "main_hops": [{"hop": 1, "between_forms": ["C", "E"], "atoms_that_move_A": [["Al", 2.41]], "Al_at_the_top": {"height_A": 3.35, "neighbours_A": {"W": [2.42, 2.48], "Si": [2.44, 2.46, 2.49]}, "next_atom_beyond_those_A": 2.86, "Voronoi_volume_A3": 16.4, "Bader_charge_e": 2.01}, "top_over_its_two_ends_eV": {"r²SCAN": [1.15, 0.48]}, "top_over_the_lowest_form_eV": {"r²SCAN": 2.05}}, {"hop": 2, "between_forms": ["D", "E"], "atoms_that_move_A": [["Si", 2.5]], "Si_at_the_top": {"height_A": 3.49, "neighbours_A": {"W": [2.36, 2.42], "Si": [2.37, 2.44, 2.49]}, "next_atom_beyond_those_A": 2.81, "Voronoi_volume_A3": 16.0}, "top_over_its_two_ends_eV": {"r²SCAN": [1.01, 0.61]}, "top_over_the_lowest_form_eV": {"r²SCAN": 2.18}}, {"hop": 3, "between_forms": ["B", "F"], "atoms_that_move_A": [["Si", 2.53], ["Al", 2.48]], "Al_at_the_top": {"height_A": 2.02, "neighbours_A": {"W": [2.46, 2.46, 2.52, 2.56]}, "next_atom_beyond_those_A": 3.11, "Voronoi_volume_A3": 18.5, "Bader_charge_e": 1.46}, "top_over_its_two_ends_eV": {"r²SCAN": [2.54, 1.19]}, "top_over_the_lowest_form_eV": {"r²SCAN": 2.84}}], "lowest_route_along_[1-10]": {"hops_in_a_repeat": 13, "repeat_A": {"[1-10]": 4.54, "[11-1]": 0.0}, "highest_hop": 2}, "lowest_route_along_[11-1]": {"hops_in_a_repeat": 11, "repeat_A": {"[1-10]": 0.0, "[11-1]": 4.51}, "highest_hop": 3, "migration_barrier_eV": {"r²SCAN": 2.84, "PBEsol": 2.95, "RPBE": 2.66}}}], "result": {"in the perfect crystal": {"migration_barrier_eV": {"r²SCAN": 0.67, "PBEsol": 0.67, "RPBE": 0.61}}, "along [11-1]": {"migration_barrier_eV": {"r²SCAN": 2.84, "PBEsol": 2.95, "RPBE": 2.66}}, "segregation_energy_eV_negative_if_bound": {"r²SCAN": -1.6, "PBEsol": -1.76, "RPBE": -1.49}, "with_the_segregation_energy_counted": {"about": "That difference plus the segregation energy is the change in the activation energy of the flux that this defect carries, while it's dilute and in equilibrium with the perfect crystal. A strongly bound one soon fills its sites, and then gains less. Another defect may carry more."}, "log10_rates": {"about": "The common logarithm of (kT/h) exp(−E/kT), per second, with that migration barrier as E. The prefactor is assumed, and entropies and correlation are left out, so it may be off by a few powers of ten. It's for a defect that is already there.", "at_100_C": {"perfect crystal": {"r²SCAN": 3.8, "PBEsol": 3.8, "RPBE": 4.7, "spread": 0.9}}, "at_400_C": {"perfect crystal": {"r²SCAN": 8.1, "PBEsol": 8.1, "RPBE": 8.6, "spread": 0.5}}}}, "structures": {"of": "Al in place of Si, with one Si vacancy, at the boundary, relaxed in r²SCAN", "cell_A": [[9.0838, 0.0, 0.0], [4.5419, 9.0292, 0.0], [0.0, 0.0, 28.2656]], "boundary_at_z_A": 14.13, "symbols": "W W W W Si Si Si Si Si Si Si Si Si Si Si Si Si Si Si Si W W W W W W W W W W W W W W W W W W W W W W W W W W W W W W W W W W W W W W W W W W W W W W W W W W W W Si Si Si Si Si Si Si Si Si Si Si Si Si Si Si Si Si Si Si Si Si Si Si Si Si Si Si Si Si Si Si Si Si Si Si Si Si Si Si Si Si Si Si Si Si Si Si Si Si Si Si Si Si Si Si Si Si Si Si Si Si Si Si Si Si Si Si Si Si Si Si Si Si Si Si Si Si Si Si Si Si Si Si Si Si Si Si Si Si Si Si Si Si Si Al", "lowest_form_A": [[1.14, 0.5, 0.0], [5.68, 0.5, 0.0], [5.68, 5.01, 0.0], [10.22, 5.01, 0.0], [3.41, 3.99, 1.12], [1.14, 2.72, 1.34], [1.14, 2.72, 26.92], [3.41, 3.99, 27.15], [7.95, 3.99, 1.12], [5.68, 2.72, 1.34], [5.68, 2.72, 26.92], [7.95, 3.99, 27.15], [7.95, 8.51, 1.12], [5.68, 7.23, 1.34], [5.68, 7.23, 26.92], [7.95, 8.51, 27.15], [12.49, 8.51, 1.12], [10.22, 7.23, 1.34], [10.22, 7.23, 26.92], [12.49, 8.51, 27.15], [3.41, 1.68, 2.22], [1.14, 2.81, 4.12], [3.41, 3.94, 6.12], [1.14, 0.56, 8.08], [3.41, 1.69, 10.05], [1.13, 2.84, 11.96], [3.39, 3.97, 14.13], [1.13, 2.84, 16.3], [3.41, 1.69, 18.21], [1.13, 0.56, 20.19], [3.41, 3.94, 22.14], [1.14, 2.81, 24.15], [3.4, 1.68, 26.05], [7.95, 1.68, 2.22], [5.68, 2.81, 4.11], [7.95, 3.94, 6.12], [5.68, 0.56, 8.05], [7.95, 1.69, 10.06], [5.68, 2.81, 11.92], [7.96, 3.97, 14.13], [5.68, 2.81, 16.34], [7.95, 1.69, 18.21], [5.68, 0.56, 20.22], [7.95, 3.94, 22.14], [5.68, 2.81, 24.16], [7.95, 1.68, 26.05], [7.95, 6.19, 2.22], [5.68, 7.32, 4.12], [7.95, 8.46, 6.13], [5.68, 5.08, 8.05], [7.95, 6.21, 10.05], [5.68, 7.3, 11.97], [8.12, 8.46, 14.13], [5.68, 7.3, 16.29], [7.95, 6.21, 18.22], [5.68, 5.08, 20.22], [7.95, 8.46, 22.14], [5.68, 7.32, 24.15], [7.95, 6.19, 26.04], [12.49, 6.19, 2.22], [10.22, 7.32, 4.11], [12.49, 8.46, 6.13], [10.22, 5.08, 8.05], [12.48, 6.21, 10.05], [10.22, 7.32, 11.93], [12.32, 8.46, 14.13], [10.22, 7.32, 16.34], [12.48, 6.21, 18.22], [10.22, 5.08, 20.22], [12.49, 8.46, 22.14], [10.22, 7.32, 24.15], [12.49, 6.19, 26.04], [1.14, 0.54, 2.78], [3.41, 3.94, 3.57], [3.4, 1.68, 4.78], [1.14, 0.55, 5.46], [1.14, 2.82, 6.75], [3.4, 1.68, 7.45], [3.4, 3.96, 8.75], [1.13, 2.8, 9.42], [1.14, 0.57, 10.8], [3.41, 3.95, 11.41], [3.32, 1.72, 12.83], [3.32, 1.72, 15.44], [3.41, 3.95, 16.86], [1.13, 0.57, 17.46], [1.13, 2.8, 18.84], [3.4, 3.96, 19.52], [3.4, 1.68, 20.82], [1.14, 2.82, 21.51], [1.14, 0.55, 22.8], [3.4, 1.68, 23.49], [3.41, 3.94, 24.7], [1.14, 0.54, 25.48], [5.68, 0.54, 2.78], [7.95, 3.94, 3.57], [7.95, 1.68, 4.78], [5.68, 0.55, 5.45], [5.68, 2.82, 6.74], [7.95, 1.68, 7.45], [7.95, 3.96, 8.75], [5.68, 2.82, 9.4], [5.68, 0.55, 10.61], [7.94, 3.95, 11.41], [8.03, 1.72, 12.83], [5.68, 0.5, 13.01], [5.68, 0.5, 15.26], [8.03, 1.72, 15.44], [7.94, 3.95, 16.86], [5.68, 0.55, 17.66], [5.68, 2.82, 18.86], [7.95, 3.96, 19.52], [7.95, 1.68, 20.82], [5.68, 2.82, 21.52], [5.68, 0.55, 22.82], [7.95, 1.68, 23.49], [7.95, 3.94, 24.7], [5.68, 0.54, 25.49], [5.68, 5.06, 2.78], [7.95, 8.46, 3.57], [7.95, 6.2, 4.78], [5.68, 5.06, 5.45], [5.68, 7.34, 6.76], [7.95, 6.2, 7.44], [7.94, 8.48, 8.77], [5.68, 7.35, 9.43], [5.68, 5.1, 10.62], [7.91, 8.49, 11.47], [7.95, 6.28, 12.81], [5.68, 5.0, 13.02], [5.68, 5.0, 15.25], [7.95, 6.28, 15.46], [7.91, 8.49, 16.8], [5.68, 5.1, 17.64], [5.68, 7.35, 18.83], [7.94, 8.48, 19.5], [7.95, 6.2, 20.82], [5.68, 7.34, 21.51], [5.68, 5.06, 22.82], [7.95, 6.2, 23.49], [7.95, 8.46, 24.7], [5.68, 5.06, 25.48], [10.22, 5.06, 2.78], [12.49, 8.46, 3.57], [12.49, 6.2, 4.78], [10.22, 5.06, 5.45], [10.22, 7.34, 6.75], [12.49, 6.2, 7.44], [12.5, 8.48, 8.77], [10.22, 7.33, 9.4], [10.22, 5.06, 10.61], [12.52, 8.49, 11.47], [12.49, 6.28, 12.81], [10.22, 5.03, 13.02], [10.22, 5.03, 15.25], [12.49, 6.28, 15.46], [12.52, 8.49, 16.8], [10.22, 5.06, 17.66], [10.22, 7.33, 18.87], [12.5, 8.48, 19.5], [12.49, 6.2, 20.82], [10.22, 7.34, 21.52], [10.22, 5.06, 22.82], [12.49, 6.2, 23.49], [12.49, 8.46, 24.7], [10.22, 5.06, 25.49], [1.13, 0.6, 14.14]], "top_of_the_easiest_route_A": [[1.14, 0.5, 0.0], [5.68, 0.5, 0.0], [5.68, 5.01, 0.0], [10.22, 5.01, 0.0], [3.41, 3.99, 1.12], [1.14, 2.72, 1.34], [1.14, 2.72, 26.92], [3.41, 3.99, 27.15], [7.95, 3.99, 1.12], [5.68, 2.72, 1.34], [5.68, 2.72, 26.92], [7.95, 3.99, 27.15], [7.95, 8.51, 1.12], [5.68, 7.23, 1.34], [5.68, 7.23, 26.92], [7.95, 8.51, 27.15], [12.49, 8.51, 1.12], [10.22, 7.23, 1.34], [10.22, 7.23, 26.92], [12.49, 8.51, 27.15], [3.4, 1.68, 2.21], [1.13, 2.81, 4.09], [3.41, 3.96, 6.09], [1.13, 0.56, 7.98], [3.4, 1.81, 9.95], [1.14, 2.82, 11.96], [3.4, 3.96, 14.14], [1.13, 2.8, 16.35], [3.41, 1.68, 18.25], [1.14, 0.55, 20.24], [3.41, 3.93, 22.16], [1.14, 2.8, 24.17], [3.41, 1.68, 26.05], [7.95, 1.68, 2.21], [5.68, 2.81, 4.1], [7.94, 3.95, 6.1], [5.67, 0.55, 8.04], [7.98, 1.73, 10.02], [5.68, 2.83, 11.95], [7.95, 3.98, 14.14], [5.68, 2.8, 16.35], [7.95, 1.68, 18.24], [5.68, 0.55, 20.24], [7.95, 3.94, 22.16], [5.68, 2.8, 24.17], [7.95, 1.68, 26.05], [7.95, 6.2, 2.21], [5.68, 7.32, 4.1], [7.95, 8.46, 6.11], [5.68, 5.08, 8.02], [7.96, 6.18, 10.01], [5.61, 7.25, 11.98], [7.95, 8.5, 14.24], [5.68, 7.31, 16.35], [7.95, 6.19, 18.24], [5.68, 5.06, 20.24], [7.95, 8.45, 22.16], [5.68, 7.32, 24.17], [7.95, 6.19, 26.05], [12.49, 6.2, 2.21], [10.22, 7.33, 4.1], [12.48, 8.46, 6.11], [10.22, 5.08, 8.02], [12.49, 6.2, 10.02], [10.27, 7.26, 11.97], [12.48, 8.5, 14.18], [10.22, 7.31, 16.35], [12.49, 6.19, 18.24], [10.22, 5.06, 20.24], [12.49, 8.45, 22.16], [10.22, 7.32, 24.17], [12.49, 6.19, 26.05], [1.13, 0.54, 2.77], [3.4, 3.95, 3.56], [3.41, 1.69, 4.76], [1.13, 0.55, 5.42], [1.13, 2.82, 6.73], [3.41, 1.7, 7.4], [3.42, 3.98, 8.71], [1.1, 2.8, 9.4], [3.41, 3.95, 11.37], [3.42, 1.73, 12.74], [1.26, 0.45, 12.98], [1.11, 0.48, 15.23], [3.41, 1.76, 15.46], [3.41, 3.94, 16.88], [1.14, 0.54, 17.67], [1.14, 2.8, 18.89], [3.41, 3.94, 19.55], [3.41, 1.67, 20.85], [1.14, 2.81, 21.54], [1.14, 0.54, 22.84], [3.41, 1.68, 23.5], [3.41, 3.94, 24.71], [1.14, 0.54, 25.5], [5.68, 0.54, 2.78], [7.95, 3.94, 3.56], [7.94, 1.69, 4.77], [5.67, 0.55, 5.45], [5.68, 2.82, 6.75], [7.93, 1.69, 7.43], [7.94, 3.96, 8.74], [5.71, 2.75, 9.44], [7.95, 3.97, 11.39], [7.95, 1.74, 12.73], [5.66, 0.48, 12.9], [5.68, 0.48, 15.19], [7.95, 1.76, 15.44], [7.95, 3.94, 16.88], [5.68, 0.55, 17.66], [5.68, 2.8, 18.88], [7.95, 3.94, 19.55], [7.95, 1.67, 20.84], [5.68, 2.81, 21.54], [5.68, 0.54, 22.84], [7.95, 1.68, 23.5], [7.95, 3.94, 24.71], [5.68, 0.54, 25.5], [5.68, 5.06, 2.77], [7.95, 8.46, 3.56], [7.95, 6.2, 4.76], [5.68, 5.06, 5.43], [5.67, 7.33, 6.73], [7.95, 6.2, 7.42], [7.85, 8.48, 8.73], [5.7, 7.31, 9.42], [5.69, 5.05, 10.59], [9.29, 9.02, 10.64], [7.94, 6.4, 12.71], [5.7, 4.99, 13.01], [5.68, 5.0, 15.24], [7.95, 6.27, 15.44], [7.95, 8.46, 16.87], [5.68, 5.06, 17.68], [5.68, 7.32, 18.89], [7.95, 8.46, 19.54], [7.95, 6.19, 20.85], [5.68, 7.32, 21.54], [5.68, 5.05, 22.84], [7.95, 6.19, 23.5], [7.95, 8.45, 24.71], [5.68, 5.05, 25.5], [10.22, 5.06, 2.77], [12.49, 8.46, 3.56], [12.49, 6.2, 4.76], [10.22, 5.07, 5.43], [10.22, 7.34, 6.73], [12.5, 6.21, 7.42], [12.48, 8.52, 8.78], [10.29, 7.3, 9.36], [10.22, 5.05, 10.59], [12.48, 8.49, 11.39], [12.51, 6.28, 12.8], [10.19, 4.99, 13.02], [10.22, 5.0, 15.25], [12.49, 6.27, 15.46], [12.49, 8.46, 16.88], [10.22, 5.06, 17.68], [10.22, 7.32, 18.89], [12.49, 8.46, 19.55], [12.49, 6.19, 20.85], [10.22, 7.32, 21.54], [10.22, 5.05, 22.84], [12.49, 6.19, 23.5], [12.49, 8.45, 24.71], [10.22, 5.05, 25.5], [1.24, 0.49, 10.58]]}, "run_times": ["search for forms and paths on the learned potential PET-MAD (167 atoms): 1,137 s on 16 vCPUs (AMD EPYC).", "r²SCAN relaxations of forms, paths and saddles in the DFT code, 8 runs (167 atoms): 29 to 126 s each on one H100.", "force constants on the learned potential PET-MAD, from which DFT's optimiser starts, 6 runs (167 atoms): 98 to 306 s each on 8 vCPUs (AMD EPYC, Intel Xeon).", "search for forms and paths on the learned potential PET-MAD, 10 runs (80 to 167 atoms): 2 to 714 s each on 8 vCPUs (AMD EPYC, Intel Xeon).", "r²SCAN single point, with a search for lower electronic states, in the DFT code, 9 runs (167 atoms): 32 to 43 s each on one H100.", "PBEsol stresses of the perfect crystal, for its lattice, in the DFT code (3 atoms): 22 s on 16 vCPUs (AMD EPYC).", "PBEsol single point, with a search for lower electronic states, in the DFT code, 3 runs (167 atoms): 22 to 31 s each on one H100.", "RPBE stresses of the perfect crystal, for its lattice, in the DFT code (3 atoms): 25 s on 16 vCPUs (AMD EPYC).", "RPBE single point, with a search for lower electronic states, in the DFT code, 3 runs (167 atoms): 22 to 25 s each on one H100.", "r²SCAN single point, with a search for lower electronic states, in the DFT code (168 atoms): 41 s on one H200.", "PBEsol single point, with a search for lower electronic states, in the DFT code (168 atoms): 23 s on one H200.", "RPBE single point, with a search for lower electronic states, in the DFT code (168 atoms): 29 s on one H200.", "r²SCAN relaxations of forms, paths and saddles in the DFT code, 6 runs (80 atoms): 100 to 506 s each on 8 vCPUs (AMD EPYC 9755).", "r²SCAN single point, with a search for lower electronic states, in the DFT code, 7 runs (80 to 81 atoms): 178 to 280 s each on 8 vCPUs (AMD EPYC, Intel Xeon).", "PBEsol single point, with a search for lower electronic states, in the DFT code, 4 runs (80 to 81 atoms): 87 to 144 s each on 8 vCPUs (AMD EPYC, AMD EPYC 9755).", "RPBE single point, with a search for lower electronic states, in the DFT code, 4 runs (80 to 81 atoms): 93 to 153 s each on 8 vCPUs (AMD EPYC, AMD EPYC 9755)."]}